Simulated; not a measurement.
{"series": "Thermal ALD on Co(0001) with O2 and then CH3OH", "what_changes": "the metal's precursor", "about": "These values are gathered from the members' own records, and the series may have further members that aren't given here. A pair of members is compared in the methods that have both. The methods disagree on it if two put it in opposite orders, each by more than any stated margin, and it's otherwise too close to tell if one is within that margin. Signs are counted likewise. A percentage is null where the mean size is within the margin. Agreement between methods doesn't show that they're right.", "quantities": [{"quantity": "the lowest temperature at which the film grows, limited or not, in K", "methods_and_checks": ["Our own mean-field simulations of thermal ALD on one face of the film, every 25 °C from 50 to 650 °C, with rate constants from plane-wave DFT: rev-vdW-DF2's structures and vibrations, and each functional's single points. Doses are 10 Pa of the precursor for 2 s and 100 Pa of each co-reactant for 10 s. optB88-vdW is close kin to rev-vdW-DF2, and RPBE has no dispersion, which can give a molecule a false barrier to landing. The model has only the film's own surface and buries free carbon only where a quantity says so, so it can miss the decomposition that ends a real window. It assumes that by-products never return, so that an uphill cycle can run, that a dose of Si or B limits itself, and that just one layer of a compound film can react in a cycle, and mixes freely. It also assumes that H and a co-reactant's own species don't crowd the precursor's, though in DFT's layers they do. Many windows rest on that, so a note gives rev-vdW-DF2's value with shared crowding where it differs. Each cycle has its own list of steps, whose choice can change a carbon-bearing precursor's growth hundreds of times, and decide whether there is any. A full layer can jam, since a step's products need their whole size in it, which can give a false lack of growth. Growth can be very sensitive to those sizes: making one residue 7% smaller cut one cycle's a hundredfold, and giving fragments that differ only in H their own sizes, in place of one, moved some onsets by over 200 K, in several functionals alike. Growth counts as the film's where it's near its composition, the precursor doesn't go on depositing with its residues, and no one foreign solid stays favoured, with over one atom a nm² of its foreign elements on the face, through all the doses (in unlimited growth, the precursor's) of the last cycle, or of most of the last ones where they swing. One usually is after some dose, so a real film may be impure. Growth doesn't count as self-limited where a longer dose of the precursor, or of a co-reactant with Al or Zn, was found to raise the deposit steeply, to several layers. All four functionals put every checked deposition from a halide, a carbonyl or RuO4 too far uphill, by about half of its enthalpy's mean size, so a lack of growth, or etching, may be false even where they agree. This model missed our pass mark against published processes (70% of each outcome right, and temperatures within 50 K, better than guessing their median and 75% in order). So did an earlier version, whose cases guided its changes. It ran at its own doses, on flat faces, and is fitted to no case, but wasn't built blind to any. Growth counted, self-limited or not, at any temperature that the paper tried, unless one foreign solid stayed favoured. The figures are rev-vdW-DF2's. Its new cases are too few for a pass. Of 6 processes that grew the metal, it grew it in 3, but all of those are just old cases with one more dose. In 6 that grew an oxide or a nitride, it grew no metal, but nothing else either. For 7 precursors, its temperatures of decomposition were a mean 219 K from the published ones (42% of the absolute temperature; +162 K with its sign), or 120 K (23%; +40 K) if their carbon can become graphite, against 85 K for guessing their median. Many of the published ones are only upper bounds, and one is disputed. On the old cases, which are no test of the changes, it grew the metal in 19 of the 24 that did (RPBE in 4, and rev-vdW-DF2 in 2 if every adsorbate crowds every other), and wrongly in 3 of the 11 that didn't. It was off by 78 K (16%; +58 K) in 18 lowest reported temperatures of growth, against 47 K for guessing, and by 267 K (50%; +255 K) in 8 of decomposition, or 126 K (24%; +37 K) with graphite, against 86 K. Temperatures outside 50 to 650 °C count as those ends, and without graphite 9 of the 15 precursors didn't decompose below 650 °C. Most of the processes that grew the metal burn the ligands of Ru, Rh or Ir, and none confirms the model's growth from a chloride, or of a silicide or an aluminide. The model also missed our pass mark on published processes for Co, Cu, Ni, Pt, W and four nitrides, with no silicide or aluminide among them. They were listed beforehand, but the model was then changed after runs on closely related cycles, and a few weren't calculated. In rev-vdW-DF2 it grew the metal in 13 of 15 that did (7 if every adsorbate crowds every other, and 4 in RPBE), though two of those were only a Cu precursor's own decomposition. The count stayed at 13 until more of nitrogen's steps were added, which made it 14, but that came after these results had been seen, so the gain is no test. It grew the metal in just 2 of 12 more that had been set aside as poorer tests. It grew a conducting nitride in 2 of 10 that did, and only from 450 °C. Of 28 that gave an oxide, another nitride or nothing, it wrongly grew the conductor in 11 (4 with that crowding), and nothing in 14. With O₂ or O₃ as the only co-reactant, all 12 processes of Co, Cu, Ni and W really gave oxides, but it gave the metal in 7. It was off by a mean 122 K (23% of the absolute temperature; +89 K with its sign) in 11 lowest reported temperatures of growth, most of all on the nitrides, against 79 K for guessing their median. In 11 temperatures of decomposition, many only bounds and none on Cu or Ni, it was off by 264 K (51%; +264 K), or 135 K (26%; +84 K) with graphite, against 66 K. Those figures count as 650 °C the 2 that didn't grow below that, and the 7 that didn't decompose (1 with graphite)."], "members": [{"member": "Co(CH2CHCH2)(CO)3", "note": "Perhaps lower in rev-vdW-DF2. With shared crowding, 898 K. The cycles already deposit from 348 K in r²SCAN+rVV10 (solid C), and only the favouring of that solid keeps this from counting. How much of it would form wasn't calculated. At 225 °C rev-vdW-DF2 favours solid C after Co(CH2CHCH2)(CO)3, by 1.08 eV an atom; and Co3O4 after O2, by 0.78 eV an atom; and C after CH3OH, by 0.34 eV an atom. The model keeps such atoms on top, for another dose to remove, so a real film may be less pure, or that solid. With no Hubbard U, rev-vdW-DF2 forms CoO from its elements with a static energy of -1.58 eV, 32% less in size than r²SCAN+rVV10's -2.33, so it may miss an oxide. The precursor's carbon has no sink in the model's main runs, so any that stays shuts the face, and limits the growth by assumption. A lack of deposition by the precursor alone, or a window's upper end, is therefore no sign that it's stable. In the other limit, if its carbon can also become graphite with no barrier, which may be too easy, the precursor alone first goes on depositing at 100 °C in rev-vdW-DF2. Only bare C atoms and chains become graphite, so any other fragments can jam the face, and delay that by over 100 K. CoO leaves as fast as its vapour pressure in the model allows at 650 °C in RPBE. That rate is an upper bound, and the pressure can be several powers of ten off, so any etching, onset or end of growth there is unsure. Near or below the simulated amounts of C*, DFT's layers rebuild the face or react, so their saturation is unsure, and a real face may go on reacting.", "rev-vdW-DF2": 323.0, "r²SCAN+rVV10": 373.0, "optB88-vdW": 348.0, "RPBE": 448.0}, {"member": "Co(CO)3(NO)", "note": "None up to 923 K in r²SCAN+rVV10 and optB88-vdW. In optB88-vdW it may lie at a temperature above 673 K whose equations couldn't be integrated. With shared crowding, 923 K. How much of it would form wasn't calculated. With no Hubbard U, rev-vdW-DF2 forms CoO from its elements with a static energy of -1.58 eV, 32% less in size than r²SCAN+rVV10's -2.33, so it may miss an oxide. The precursor's carbon has no sink in the model's main runs, so any that stays shuts the face, and limits the growth by assumption. A lack of deposition by the precursor alone, or a window's upper end, is therefore no sign that it's stable. In the other limit, if its carbon can also become graphite with no barrier, which may be too easy, the precursor alone first goes on depositing at 225 °C in rev-vdW-DF2. Only bare C atoms and chains become graphite, so any other fragments can jam the face, and delay that by over 100 K. CoO leaves as fast as its vapour pressure in the model allows at 650 °C in RPBE. That rate is an upper bound, and the pressure can be several powers of ten off, so any etching, onset or end of growth there is unsure. Growth counts as self-limited at 275 °C in RPBE, but may not be saturated, since at up to 100 K less the deposit rises steeply with a longer dose.", "rev-vdW-DF2": 898.0, "RPBE": 498.0}, {"member": "Co(EtCp)2", "note": "None up to 923 K in RPBE. With shared crowding, none. The cycles already deposit from 423 K in r²SCAN+rVV10 (solid C), and only the favouring of that solid keeps this from counting. How much of it would form wasn't calculated. At 300 °C rev-vdW-DF2 favours solid C after Co(EtCp)2, by 0.85 eV an atom; and Co3O4 after O2, by 0.73 eV an atom; and C after CH3OH, by 0.45 eV an atom. The model keeps such atoms on top, for another dose to remove, so a real film may be less pure, or that solid. With no Hubbard U, rev-vdW-DF2 forms CoO from its elements with a static energy of -1.58 eV, 32% less in size than r²SCAN+rVV10's -2.33, so it may miss an oxide. The precursor's carbon has no sink in the model's main runs, so any that stays shuts the face, and limits the growth by assumption. A lack of deposition by the precursor alone, or a window's upper end, is therefore no sign that it's stable. In the other limit, if its carbon can also become graphite with no barrier, which may be too easy, the precursor alone first goes on depositing at 200 °C in rev-vdW-DF2. Only bare C atoms and chains become graphite, so any other fragments can jam the face, and delay that by over 100 K. CoO leaves as fast as its vapour pressure in the model allows at 650 °C in RPBE. That rate is an upper bound, and the pressure can be several powers of ten off, so any etching, onset or end of growth there is unsure. Near or below the simulated amounts of C*, DFT's layers rebuild the face or react, so their saturation is unsure, and a real face may go on reacting.", "r²SCAN+rVV10": 448.0, "optB88-vdW": 448.0}, {"member": "Co(Me-amd)2", "note": "None up to 923 K in RPBE. With shared crowding, none. The cycles already deposit from 523 K in rev-vdW-DF2 (solid Co3O4) and 523 K in optB88-vdW (solid Co3O4), and only the favouring of that solid keeps this from counting. How much of it would form wasn't calculated. At 350 °C rev-vdW-DF2 favours solid C after Co(Me-amd)2, by 0.82 eV an atom; and Co3O4 after O2, by 0.69 eV an atom; and C after CH3OH, by 0.50 eV an atom. The model keeps such atoms on top, for another dose to remove, so a real film may be less pure, or that solid. With no Hubbard U, rev-vdW-DF2 forms CoO from its elements with a static energy of -1.58 eV, 32% less in size than r²SCAN+rVV10's -2.33, so it may miss an oxide. The precursor's carbon has no sink in the model's main runs, so any that stays shuts the face, and limits the growth by assumption. A lack of deposition by the precursor alone, or a window's upper end, is therefore no sign that it's stable. In the other limit, if its carbon can also become graphite with no barrier, which may be too easy, the precursor alone first goes on depositing at 250 °C in rev-vdW-DF2. Only bare C atoms and chains become graphite, so any other fragments can jam the face, and delay that by over 100 K. CoO leaves as fast as its vapour pressure in the model allows at 650 °C in RPBE. That rate is an upper bound, and the pressure can be several powers of ten off, so any etching, onset or end of growth there is unsure. Each functional takes free Co(Me-amd)2 at its own lowest spin, with 1 unpaired electron in rev-vdW-DF2, but 3 in r²SCAN+rVV10. On the face they all began from rev-vdW-DF2's spin, so one that favours another may bind it too weakly, by up to several tenths of an eV. Near or below the simulated amounts of C*, DFT's layers rebuild the face or react, so their saturation is unsure, and a real face may go on reacting.", "rev-vdW-DF2": 548.0, "r²SCAN+rVV10": 598.0, "optB88-vdW": 573.0}, {"member": "Co(acac)2", "note": "None up to 923 K in RPBE. With shared crowding, none. The cycles already deposit from 423 K in r²SCAN+rVV10 (solid C), and only the favouring of that solid keeps this from counting. How much of it would form wasn't calculated. At 300 °C rev-vdW-DF2 favours solid C after Co(acac)2, by 1.03 eV an atom; and Co3O4 after O2, by 0.73 eV an atom; and C after CH3OH, by 0.45 eV an atom. The model keeps such atoms on top, for another dose to remove, so a real film may be less pure, or that solid. With no Hubbard U, rev-vdW-DF2 forms CoO from its elements with a static energy of -1.58 eV, 32% less in size than r²SCAN+rVV10's -2.33, so it may miss an oxide. The precursor's carbon has no sink in the model's main runs, so any that stays shuts the face, and limits the growth by assumption. A lack of deposition by the precursor alone, or a window's upper end, is therefore no sign that it's stable. Only bare C atoms and chains become graphite, so any other fragments can jam the face, and delay that by over 100 K. CoO leaves as fast as its vapour pressure in the model allows at 650 °C in RPBE. That rate is an upper bound, and the pressure can be several powers of ten off, so any etching, onset or end of growth there is unsure. Each functional takes free Co(acac)2 at its own lowest spin, with 1 unpaired electron in rev-vdW-DF2, but 3 in r²SCAN+rVV10. On the face they all began from rev-vdW-DF2's spin, so one that favours another may bind it too weakly, by up to several tenths of an eV. Near or below the simulated amounts of C*, DFT's layers rebuild the face or react, so their saturation is unsure, and a real face may go on reacting.", "rev-vdW-DF2": 448.0, "r²SCAN+rVV10": 448.0, "optB88-vdW": 423.0}, {"member": "Co(acac)3", "note": "None up to 923 K in RPBE. With shared crowding, none. The cycles already deposit from 423 K in r²SCAN+rVV10 (solid C), and only the favouring of that solid keeps this from counting. How much of it would form wasn't calculated. At 300 °C rev-vdW-DF2 favours solid C after Co(acac)3, by 0.76 eV an atom; and Co3O4 after O2, by 0.73 eV an atom; and C after CH3OH, by 0.45 eV an atom. The model keeps such atoms on top, for another dose to remove, so a real film may be less pure, or that solid. With no Hubbard U, rev-vdW-DF2 forms CoO from its elements with a static energy of -1.58 eV, 32% less in size than r²SCAN+rVV10's -2.33, so it may miss an oxide. As the precursor lands, a ligand already lets go of much of its hold on the metal, so its binding includes that, and its first barriers aren't those of the whole molecule. Whether a search finds such a form is partly chance, and can make similar precursors' binding differ by over 2 eV. The precursor's carbon has no sink in the model's main runs, so any that stays shuts the face, and limits the growth by assumption. A lack of deposition by the precursor alone, or a window's upper end, is therefore no sign that it's stable. In the other limit, if its carbon can also become graphite with no barrier, which may be too easy, the precursor alone first goes on depositing at 175 °C in rev-vdW-DF2. Only bare C atoms and chains become graphite, so any other fragments can jam the face, and delay that by over 100 K. CoO leaves as fast as its vapour pressure in the model allows at 650 °C in RPBE. That rate is an upper bound, and the pressure can be several powers of ten off, so any etching, onset or end of growth there is unsure. Near or below the simulated amounts of C*, DFT's layers rebuild the face or react, so their saturation is unsure, and a real face may go on reacting.", "r²SCAN+rVV10": 448.0, "optB88-vdW": 448.0}, {"member": "Co(iPr-amd)2", "note": "None up to 923 K in RPBE. With shared crowding, none. At 375 °C rev-vdW-DF2 favours solid C after Co(iPr-amd)2, by 0.71 eV an atom; and Co3O4 after O2, by 0.67 eV an atom; and C after CH3OH, by 0.52 eV an atom. The model keeps such atoms on top, for another dose to remove, so a real film may be less pure, or that solid. With no Hubbard U, rev-vdW-DF2 forms CoO from its elements with a static energy of -1.58 eV, 32% less in size than r²SCAN+rVV10's -2.33, so it may miss an oxide. As the precursor lands, a ligand already lets go of much of its hold on the metal, so its binding includes that, and its first barriers aren't those of the whole molecule. Whether a search finds such a form is partly chance, and can make similar precursors' binding differ by over 2 eV. The precursor's carbon has no sink in the model's main runs, so any that stays shuts the face, and limits the growth by assumption. A lack of deposition by the precursor alone, or a window's upper end, is therefore no sign that it's stable. In the other limit, if its carbon can also become graphite with no barrier, which may be too easy, the precursor alone first goes on depositing at 375 °C in rev-vdW-DF2. Only bare C atoms and chains become graphite, so any other fragments can jam the face, and delay that by over 100 K. CoO leaves as fast as its vapour pressure in the model allows at 650 °C in RPBE. That rate is an upper bound, and the pressure can be several powers of ten off, so any etching, onset or end of growth there is unsure. Each functional takes free Co(iPr-amd)2 at its own lowest spin, with 1 unpaired electron in rev-vdW-DF2, but 3 in r²SCAN+rVV10 and 3 in RPBE. On the face they all began from rev-vdW-DF2's spin, so one that favours another may bind it too weakly, by up to several tenths of an eV. Near or below the simulated amounts of C*, DFT's layers rebuild the face or react, so their saturation is unsure, and a real face may go on reacting.", "rev-vdW-DF2": 598.0, "r²SCAN+rVV10": 498.0, "optB88-vdW": 573.0}, {"member": "Co(tmeda)Cl2", "note": "None up to 923 K in rev-vdW-DF2, r²SCAN+rVV10, optB88-vdW and RPBE. The cycles already deposit from 873 K in r²SCAN+rVV10 (solid CoO), and only the favouring of that solid keeps this from counting. How much of it would form wasn't calculated. With no Hubbard U, rev-vdW-DF2 forms CoO from its elements with a static energy of -1.58 eV, 32% less in size than r²SCAN+rVV10's -2.33, so it may miss an oxide. The precursor's carbon has no sink in the model's main runs, so any that stays shuts the face, and limits the growth by assumption. A lack of deposition by the precursor alone, or a window's upper end, is therefore no sign that it's stable. In the other limit, if its carbon can also become graphite with no barrier, which may be too easy, the precursor alone still stops up to 650 °C in rev-vdW-DF2. Other residues, or fragments that don't reach bare C, can still shut the face, so that is no sign of stability either. CoO leaves as fast as its vapour pressure in the model allows at 650 °C in RPBE. That rate is an upper bound, and the pressure can be several powers of ten off, so any etching, onset or end of growth there is unsure."}, {"member": "Co2(CO)8", "note": "Perhaps lower in rev-vdW-DF2, r²SCAN+rVV10, optB88-vdW and RPBE. With shared crowding, 898 K. At 50 °C rev-vdW-DF2 favours solid C after Co2(CO)8, by 0.32 eV an atom; and Co3O4 after O2, by 0.91 eV an atom; and Co3O4 after CH3OH, by 0.12 eV an atom. The model keeps such atoms on top, for another dose to remove, so a real film may be less pure, or that solid. With no Hubbard U, rev-vdW-DF2 forms CoO from its elements with a static energy of -1.58 eV, 32% less in size than r²SCAN+rVV10's -2.33, so it may miss an oxide. The precursor's carbon has no sink in the model's main runs, so any that stays shuts the face, and limits the growth by assumption. A lack of deposition by the precursor alone, or a window's upper end, is therefore no sign that it's stable. In the other limit, if its carbon can also become graphite with no barrier, which may be too easy, the precursor alone first goes on depositing at 50 °C in rev-vdW-DF2. Only bare C atoms and chains become graphite, so any other fragments can jam the face, and delay that by over 100 K. CoO leaves as fast as its vapour pressure in the model allows at 650 °C in RPBE. That rate is an upper bound, and the pressure can be several powers of ten off, so any etching, onset or end of growth there is unsure. Near or below the simulated amounts of C*, DFT's layers rebuild the face or react, so their saturation is unsure, and a real face may go on reacting.", "rev-vdW-DF2": 323.0, "r²SCAN+rVV10": 323.0, "optB88-vdW": 323.0, "RPBE": 323.0}, {"member": "CoCl2", "note": "None up to 923 K in rev-vdW-DF2, r²SCAN+rVV10, optB88-vdW and RPBE. The cycles already deposit from 723 K in rev-vdW-DF2 (solid Co3O4), 873 K in r²SCAN+rVV10 (solid CoO) and 723 K in optB88-vdW (solid Co3O4), and only the favouring of that solid keeps this from counting. How much of it would form wasn't calculated. For this halide the functionals may err downhill. rev-vdW-DF2's enthalpy of 1/2 [CoCl2]2(g) → Co(s) + Cl2(g) at 25 °C is 0.99 eV, 40% under ωB97M-V's 1.66 (which uses the metal's measured sublimation), and optB88-vdW's is near it. So their growth, above all by the precursor alone, may be false or begin too cold. With no Hubbard U, rev-vdW-DF2 forms CoO from its elements with a static energy of -1.58 eV, 32% less in size than r²SCAN+rVV10's -2.33, so it may miss an oxide. CoO leaves as fast as its vapour pressure in the model allows at 650 °C in RPBE. That rate is an upper bound, and the pressure can be several powers of ten off, so any etching, onset or end of growth there is unsure. In rev-vdW-DF2 CoCl2's dose is over 10,000 times its vapour pressure at 50 to 225 °C, so it would probably just condense there. The model doesn't let it, so any growth there may be false."}, {"member": "CoCp(CO)2", "note": "With shared crowding, 898 K. How much of it would form wasn't calculated. At 300 °C rev-vdW-DF2 favours solid C after CoCp(CO)2, by 1.14 eV an atom; and Co3O4 after O2, by 0.73 eV an atom; and C after CH3OH, by 0.45 eV an atom. The model keeps such atoms on top, for another dose to remove, so a real film may be less pure, or that solid. With no Hubbard U, rev-vdW-DF2 forms CoO from its elements with a static energy of -1.58 eV, 32% less in size than r²SCAN+rVV10's -2.33, so it may miss an oxide. The precursor's carbon has no sink in the model's main runs, so any that stays shuts the face, and limits the growth by assumption. A lack of deposition by the precursor alone, or a window's upper end, is therefore no sign that it's stable. In the other limit, if its carbon can also become graphite with no barrier, which may be too easy, the precursor alone first goes on depositing at 225 °C in rev-vdW-DF2. Only bare C atoms and chains become graphite, so any other fragments can jam the face, and delay that by over 100 K. CoO leaves as fast as its vapour pressure in the model allows at 650 °C in RPBE. That rate is an upper bound, and the pressure can be several powers of ten off, so any etching, onset or end of growth there is unsure. At 175 °C in rev-vdW-DF2; 200 °C in r²SCAN+rVV10 the cycles don't settle, but swing, and their mean is given. Such swings need the model's uniform layer, and may not be real. Near or below the simulated amounts of C*, DFT's layers rebuild the face or react, so their saturation is unsure, and a real face may go on reacting.", "r²SCAN+rVV10": 523.0, "optB88-vdW": 498.0, "RPBE": 623.0}, {"member": "CoCp2", "note": "None up to 923 K in RPBE. With shared crowding, none. How much of it would form wasn't calculated. At 300 °C rev-vdW-DF2 favours solid C after CoCp2, by 0.91 eV an atom; and Co3O4 after O2, by 0.73 eV an atom; and C after CH3OH, by 0.45 eV an atom. The model keeps such atoms on top, for another dose to remove, so a real film may be less pure, or that solid. With no Hubbard U, rev-vdW-DF2 forms CoO from its elements with a static energy of -1.58 eV, 32% less in size than r²SCAN+rVV10's -2.33, so it may miss an oxide. The precursor's carbon has no sink in the model's main runs, so any that stays shuts the face, and limits the growth by assumption. A lack of deposition by the precursor alone, or a window's upper end, is therefore no sign that it's stable. In the other limit, if its carbon can also become graphite with no barrier, which may be too easy, the precursor alone first goes on depositing at 200 °C in rev-vdW-DF2. Only bare C atoms and chains become graphite, so any other fragments can jam the face, and delay that by over 100 K. CoO leaves as fast as its vapour pressure in the model allows at 650 °C in RPBE. That rate is an upper bound, and the pressure can be several powers of ten off, so any etching, onset or end of growth there is unsure. Near or below the simulated amounts of C*, DFT's layers rebuild the face or react, so their saturation is unsure, and a real face may go on reacting.", "r²SCAN+rVV10": 523.0, "optB88-vdW": 498.0}, {"member": "CoH(PF3)4", "note": "None up to 923 K in rev-vdW-DF2, r²SCAN+rVV10, optB88-vdW and RPBE. The cycles already deposit from 398 K in rev-vdW-DF2 (solid Co3O4), 448 K in r²SCAN+rVV10 (solid Co3O4) and 373 K in optB88-vdW (solid Co3O4), and only the favouring of that solid keeps this from counting. How much of it would form wasn't calculated. With no Hubbard U, rev-vdW-DF2 forms CoO from its elements with a static energy of -1.58 eV, 32% less in size than r²SCAN+rVV10's -2.33, so it may miss an oxide. CoO leaves as fast as its vapour pressure in the model allows at 650 °C in RPBE. That rate is an upper bound, and the pressure can be several powers of ten off, so any etching, onset or end of growth there is unsure. Growth counts as self-limited at 500 to 650 °C in rev-vdW-DF2; 450 to 650 °C in optB88-vdW, though it's unlimited at a lower temperature. Only thresholds tell the two apart, so it may still rise in step with the dose. "}]}, {"quantity": "the lowest temperature at which the precursor by itself goes on depositing its metal, or a carbide, nitride, oxide or phosphide of it, in K", "methods_and_checks": ["Our own mean-field simulations of thermal ALD on one face of the film, every 25 °C from 50 to 650 °C, with rate constants from plane-wave DFT: rev-vdW-DF2's structures and vibrations, and each functional's single points. Doses are 10 Pa of the precursor for 2 s and 100 Pa of each co-reactant for 10 s. optB88-vdW is close kin to rev-vdW-DF2, and RPBE has no dispersion, which can give a molecule a false barrier to landing. The model has only the film's own surface and buries free carbon only where a quantity says so, so it can miss the decomposition that ends a real window. It assumes that by-products never return, so that an uphill cycle can run, that a dose of Si or B limits itself, and that just one layer of a compound film can react in a cycle, and mixes freely. It also assumes that H and a co-reactant's own species don't crowd the precursor's, though in DFT's layers they do. Many windows rest on that, so a note gives rev-vdW-DF2's value with shared crowding where it differs. Each cycle has its own list of steps, whose choice can change a carbon-bearing precursor's growth hundreds of times, and decide whether there is any. A full layer can jam, since a step's products need their whole size in it, which can give a false lack of growth. Growth can be very sensitive to those sizes: making one residue 7% smaller cut one cycle's a hundredfold, and giving fragments that differ only in H their own sizes, in place of one, moved some onsets by over 200 K, in several functionals alike. Growth counts as the film's where it's near its composition, the precursor doesn't go on depositing with its residues, and no one foreign solid stays favoured, with over one atom a nm² of its foreign elements on the face, through all the doses (in unlimited growth, the precursor's) of the last cycle, or of most of the last ones where they swing. One usually is after some dose, so a real film may be impure. Growth doesn't count as self-limited where a longer dose of the precursor, or of a co-reactant with Al or Zn, was found to raise the deposit steeply, to several layers. All four functionals put every checked deposition from a halide, a carbonyl or RuO4 too far uphill, by about half of its enthalpy's mean size, so a lack of growth, or etching, may be false even where they agree. This model missed our pass mark against published processes (70% of each outcome right, and temperatures within 50 K, better than guessing their median and 75% in order). So did an earlier version, whose cases guided its changes. It ran at its own doses, on flat faces, and is fitted to no case, but wasn't built blind to any. Growth counted, self-limited or not, at any temperature that the paper tried, unless one foreign solid stayed favoured. The figures are rev-vdW-DF2's. Its new cases are too few for a pass. Of 6 processes that grew the metal, it grew it in 3, but all of those are just old cases with one more dose. In 6 that grew an oxide or a nitride, it grew no metal, but nothing else either. For 7 precursors, its temperatures of decomposition were a mean 219 K from the published ones (42% of the absolute temperature; +162 K with its sign), or 120 K (23%; +40 K) if their carbon can become graphite, against 85 K for guessing their median. Many of the published ones are only upper bounds, and one is disputed. On the old cases, which are no test of the changes, it grew the metal in 19 of the 24 that did (RPBE in 4, and rev-vdW-DF2 in 2 if every adsorbate crowds every other), and wrongly in 3 of the 11 that didn't. It was off by 78 K (16%; +58 K) in 18 lowest reported temperatures of growth, against 47 K for guessing, and by 267 K (50%; +255 K) in 8 of decomposition, or 126 K (24%; +37 K) with graphite, against 86 K. Temperatures outside 50 to 650 °C count as those ends, and without graphite 9 of the 15 precursors didn't decompose below 650 °C. Most of the processes that grew the metal burn the ligands of Ru, Rh or Ir, and none confirms the model's growth from a chloride, or of a silicide or an aluminide. The model also missed our pass mark on published processes for Co, Cu, Ni, Pt, W and four nitrides, with no silicide or aluminide among them. They were listed beforehand, but the model was then changed after runs on closely related cycles, and a few weren't calculated. In rev-vdW-DF2 it grew the metal in 13 of 15 that did (7 if every adsorbate crowds every other, and 4 in RPBE), though two of those were only a Cu precursor's own decomposition. The count stayed at 13 until more of nitrogen's steps were added, which made it 14, but that came after these results had been seen, so the gain is no test. It grew the metal in just 2 of 12 more that had been set aside as poorer tests. It grew a conducting nitride in 2 of 10 that did, and only from 450 °C. Of 28 that gave an oxide, another nitride or nothing, it wrongly grew the conductor in 11 (4 with that crowding), and nothing in 14. With O₂ or O₃ as the only co-reactant, all 12 processes of Co, Cu, Ni and W really gave oxides, but it gave the metal in 7. It was off by a mean 122 K (23% of the absolute temperature; +89 K with its sign) in 11 lowest reported temperatures of growth, most of all on the nitrides, against 79 K for guessing their median. In 11 temperatures of decomposition, many only bounds and none on Cu or Ni, it was off by 264 K (51%; +264 K), or 135 K (26%; +84 K) with graphite, against 66 K. Those figures count as 650 °C the 2 that didn't grow below that, and the 7 that didn't decompose (1 with graphite)."], "members": [{"member": "Co(CH2CHCH2)(CO)3", "note": "No temperature can be given in rev-vdW-DF2, optB88-vdW and RPBE. With shared crowding, 748 K. With no Hubbard U, rev-vdW-DF2 forms CoO from its elements with a static energy of -1.58 eV, 32% less in size than r²SCAN+rVV10's -2.33, so it may miss an oxide. The precursor's carbon has no sink in the model's main runs, so any that stays shuts the face, and limits the growth by assumption. A lack of deposition by the precursor alone, or a window's upper end, is therefore no sign that it's stable. In the other limit, if its carbon can also become graphite with no barrier, which may be too easy, the precursor alone first goes on depositing at 100 °C in rev-vdW-DF2. Only bare C atoms and chains become graphite, so any other fragments can jam the face, and delay that by over 100 K. Near or below the simulated amounts of C*, DFT's layers rebuild the face or react, so their saturation is unsure, and a real face may go on reacting."}, {"member": "Co(CO)3(NO)", "note": "No temperature can be given in RPBE. With no Hubbard U, rev-vdW-DF2 forms CoO from its elements with a static energy of -1.58 eV, 32% less in size than r²SCAN+rVV10's -2.33, so it may miss an oxide. The precursor's carbon has no sink in the model's main runs, so any that stays shuts the face, and limits the growth by assumption. A lack of deposition by the precursor alone, or a window's upper end, is therefore no sign that it's stable. In the other limit, if its carbon can also become graphite with no barrier, which may be too easy, the precursor alone first goes on depositing at 225 °C in rev-vdW-DF2. Only bare C atoms and chains become graphite, so any other fragments can jam the face, and delay that by over 100 K.", "rev-vdW-DF2": 498.0, "r²SCAN+rVV10": 448.0, "optB88-vdW": 498.0}, {"member": "Co(EtCp)2", "note": "No temperature can be given in rev-vdW-DF2, r²SCAN+rVV10, optB88-vdW and RPBE. The precursor's carbon has no sink in the model's main runs, so any that stays shuts the face, and limits the growth by assumption. A lack of deposition by the precursor alone, or a window's upper end, is therefore no sign that it's stable. In the other limit, if its carbon can also become graphite with no barrier, which may be too easy, the precursor alone first goes on depositing at 200 °C in rev-vdW-DF2. Only bare C atoms and chains become graphite, so any other fragments can jam the face, and delay that by over 100 K. Near or below the simulated amounts of C*, DFT's layers rebuild the face or react, so their saturation is unsure, and a real face may go on reacting."}, {"member": "Co(Me-amd)2", "note": "No temperature can be given in rev-vdW-DF2, r²SCAN+rVV10, optB88-vdW and RPBE. The precursor's carbon has no sink in the model's main runs, so any that stays shuts the face, and limits the growth by assumption. A lack of deposition by the precursor alone, or a window's upper end, is therefore no sign that it's stable. In the other limit, if its carbon can also become graphite with no barrier, which may be too easy, the precursor alone first goes on depositing at 250 °C in rev-vdW-DF2. Only bare C atoms and chains become graphite, so any other fragments can jam the face, and delay that by over 100 K. Each functional takes free Co(Me-amd)2 at its own lowest spin, with 1 unpaired electron in rev-vdW-DF2, but 3 in r²SCAN+rVV10. On the face they all began from rev-vdW-DF2's spin, so one that favours another may bind it too weakly, by up to several tenths of an eV. Near or below the simulated amounts of C*, DFT's layers rebuild the face or react, so their saturation is unsure, and a real face may go on reacting."}, {"member": "Co(acac)2", "note": "No temperature can be given in rev-vdW-DF2, r²SCAN+rVV10, optB88-vdW and RPBE. With no Hubbard U, rev-vdW-DF2 forms CoO from its elements with a static energy of -1.58 eV, 32% less in size than r²SCAN+rVV10's -2.33, so it may miss an oxide. The precursor's carbon has no sink in the model's main runs, so any that stays shuts the face, and limits the growth by assumption. A lack of deposition by the precursor alone, or a window's upper end, is therefore no sign that it's stable. Only bare C atoms and chains become graphite, so any other fragments can jam the face, and delay that by over 100 K. Each functional takes free Co(acac)2 at its own lowest spin, with 1 unpaired electron in rev-vdW-DF2, but 3 in r²SCAN+rVV10. On the face they all began from rev-vdW-DF2's spin, so one that favours another may bind it too weakly, by up to several tenths of an eV. Near or below the simulated amounts of C*, DFT's layers rebuild the face or react, so their saturation is unsure, and a real face may go on reacting."}, {"member": "Co(acac)3", "note": "No temperature can be given in rev-vdW-DF2, r²SCAN+rVV10, optB88-vdW and RPBE. With no Hubbard U, rev-vdW-DF2 forms CoO from its elements with a static energy of -1.58 eV, 32% less in size than r²SCAN+rVV10's -2.33, so it may miss an oxide. As the precursor lands, a ligand already lets go of much of its hold on the metal, so its binding includes that, and its first barriers aren't those of the whole molecule. Whether a search finds such a form is partly chance, and can make similar precursors' binding differ by over 2 eV. The precursor's carbon has no sink in the model's main runs, so any that stays shuts the face, and limits the growth by assumption. A lack of deposition by the precursor alone, or a window's upper end, is therefore no sign that it's stable. In the other limit, if its carbon can also become graphite with no barrier, which may be too easy, the precursor alone first goes on depositing at 175 °C in rev-vdW-DF2. Only bare C atoms and chains become graphite, so any other fragments can jam the face, and delay that by over 100 K. Near or below the simulated amounts of C*, DFT's layers rebuild the face or react, so their saturation is unsure, and a real face may go on reacting."}, {"member": "Co(iPr-amd)2", "note": "No temperature can be given in rev-vdW-DF2, r²SCAN+rVV10, optB88-vdW and RPBE. As the precursor lands, a ligand already lets go of much of its hold on the metal, so its binding includes that, and its first barriers aren't those of the whole molecule. Whether a search finds such a form is partly chance, and can make similar precursors' binding differ by over 2 eV. The precursor's carbon has no sink in the model's main runs, so any that stays shuts the face, and limits the growth by assumption. A lack of deposition by the precursor alone, or a window's upper end, is therefore no sign that it's stable. In the other limit, if its carbon can also become graphite with no barrier, which may be too easy, the precursor alone first goes on depositing at 375 °C in rev-vdW-DF2. Only bare C atoms and chains become graphite, so any other fragments can jam the face, and delay that by over 100 K. Each functional takes free Co(iPr-amd)2 at its own lowest spin, with 1 unpaired electron in rev-vdW-DF2, but 3 in r²SCAN+rVV10 and 3 in RPBE. On the face they all began from rev-vdW-DF2's spin, so one that favours another may bind it too weakly, by up to several tenths of an eV. Near or below the simulated amounts of C*, DFT's layers rebuild the face or react, so their saturation is unsure, and a real face may go on reacting."}, {"member": "Co(tmeda)Cl2", "note": "No temperature can be given in rev-vdW-DF2, r²SCAN+rVV10, optB88-vdW and RPBE. The precursor's carbon has no sink in the model's main runs, so any that stays shuts the face, and limits the growth by assumption. A lack of deposition by the precursor alone, or a window's upper end, is therefore no sign that it's stable. In the other limit, if its carbon can also become graphite with no barrier, which may be too easy, the precursor alone still stops up to 650 °C in rev-vdW-DF2. Other residues, or fragments that don't reach bare C, can still shut the face, so that is no sign of stability either."}, {"member": "Co2(CO)8", "note": "Perhaps lower in rev-vdW-DF2, r²SCAN+rVV10, optB88-vdW and RPBE. With no Hubbard U, rev-vdW-DF2 forms CoO from its elements with a static energy of -1.58 eV, 32% less in size than r²SCAN+rVV10's -2.33, so it may miss an oxide. The precursor's carbon has no sink in the model's main runs, so any that stays shuts the face, and limits the growth by assumption. A lack of deposition by the precursor alone, or a window's upper end, is therefore no sign that it's stable. In the other limit, if its carbon can also become graphite with no barrier, which may be too easy, the precursor alone first goes on depositing at 50 °C in rev-vdW-DF2. Only bare C atoms and chains become graphite, so any other fragments can jam the face, and delay that by over 100 K. Near or below the simulated amounts of C*, DFT's layers rebuild the face or react, so their saturation is unsure, and a real face may go on reacting.", "rev-vdW-DF2": 323.0, "r²SCAN+rVV10": 323.0, "optB88-vdW": 323.0, "RPBE": 323.0}, {"member": "CoCl2", "note": "None up to 923 K in r²SCAN+rVV10 and RPBE. For this halide the functionals may err downhill. rev-vdW-DF2's enthalpy of 1/2 [CoCl2]2(g) → Co(s) + Cl2(g) at 25 °C is 0.99 eV, 40% under ωB97M-V's 1.66 (which uses the metal's measured sublimation), and optB88-vdW's is near it. So their growth, above all by the precursor alone, may be false or begin too cold. In rev-vdW-DF2 CoCl2's dose is over 10,000 times its vapour pressure at 50 to 225 °C, so it would probably just condense there. The model doesn't let it, so any growth there may be false.", "rev-vdW-DF2": 573.0, "optB88-vdW": 623.0}, {"member": "CoCp(CO)2", "note": "No temperature can be given in rev-vdW-DF2, r²SCAN+rVV10, optB88-vdW and RPBE. With no Hubbard U, rev-vdW-DF2 forms CoO from its elements with a static energy of -1.58 eV, 32% less in size than r²SCAN+rVV10's -2.33, so it may miss an oxide. The precursor's carbon has no sink in the model's main runs, so any that stays shuts the face, and limits the growth by assumption. A lack of deposition by the precursor alone, or a window's upper end, is therefore no sign that it's stable. In the other limit, if its carbon can also become graphite with no barrier, which may be too easy, the precursor alone first goes on depositing at 225 °C in rev-vdW-DF2. Only bare C atoms and chains become graphite, so any other fragments can jam the face, and delay that by over 100 K. Near or below the simulated amounts of C*, DFT's layers rebuild the face or react, so their saturation is unsure, and a real face may go on reacting."}, {"member": "CoCp2", "note": "No temperature can be given in rev-vdW-DF2, r²SCAN+rVV10, optB88-vdW and RPBE. The precursor's carbon has no sink in the model's main runs, so any that stays shuts the face, and limits the growth by assumption. A lack of deposition by the precursor alone, or a window's upper end, is therefore no sign that it's stable. In the other limit, if its carbon can also become graphite with no barrier, which may be too easy, the precursor alone first goes on depositing at 200 °C in rev-vdW-DF2. Only bare C atoms and chains become graphite, so any other fragments can jam the face, and delay that by over 100 K. Near or below the simulated amounts of C*, DFT's layers rebuild the face or react, so their saturation is unsure, and a real face may go on reacting."}, {"member": "CoH(PF3)4", "note": "None up to 923 K in RPBE. Perhaps lower in optB88-vdW.", "rev-vdW-DF2": 348.0, "r²SCAN+rVV10": 573.0, "optB88-vdW": 323.0}]}, {"quantity": "the lowest temperature at which one dose of the precursor by itself leaves a C atom a nm² in broken ligands, in K", "methods_and_checks": ["Our own mean-field simulations of thermal ALD on one face of the film, every 25 °C from 50 to 650 °C, with rate constants from plane-wave DFT: rev-vdW-DF2's structures and vibrations, and each functional's single points. Doses are 10 Pa of the precursor for 2 s and 100 Pa of each co-reactant for 10 s. optB88-vdW is close kin to rev-vdW-DF2, and RPBE has no dispersion, which can give a molecule a false barrier to landing. The model has only the film's own surface and buries free carbon only where a quantity says so, so it can miss the decomposition that ends a real window. It assumes that by-products never return, so that an uphill cycle can run, that a dose of Si or B limits itself, and that just one layer of a compound film can react in a cycle, and mixes freely. It also assumes that H and a co-reactant's own species don't crowd the precursor's, though in DFT's layers they do. Many windows rest on that, so a note gives rev-vdW-DF2's value with shared crowding where it differs. Each cycle has its own list of steps, whose choice can change a carbon-bearing precursor's growth hundreds of times, and decide whether there is any. A full layer can jam, since a step's products need their whole size in it, which can give a false lack of growth. Growth can be very sensitive to those sizes: making one residue 7% smaller cut one cycle's a hundredfold, and giving fragments that differ only in H their own sizes, in place of one, moved some onsets by over 200 K, in several functionals alike. Growth counts as the film's where it's near its composition, the precursor doesn't go on depositing with its residues, and no one foreign solid stays favoured, with over one atom a nm² of its foreign elements on the face, through all the doses (in unlimited growth, the precursor's) of the last cycle, or of most of the last ones where they swing. One usually is after some dose, so a real film may be impure. Growth doesn't count as self-limited where a longer dose of the precursor, or of a co-reactant with Al or Zn, was found to raise the deposit steeply, to several layers. All four functionals put every checked deposition from a halide, a carbonyl or RuO4 too far uphill, by about half of its enthalpy's mean size, so a lack of growth, or etching, may be false even where they agree. This model missed our pass mark against published processes (70% of each outcome right, and temperatures within 50 K, better than guessing their median and 75% in order). So did an earlier version, whose cases guided its changes. It ran at its own doses, on flat faces, and is fitted to no case, but wasn't built blind to any. Growth counted, self-limited or not, at any temperature that the paper tried, unless one foreign solid stayed favoured. The figures are rev-vdW-DF2's. Its new cases are too few for a pass. Of 6 processes that grew the metal, it grew it in 3, but all of those are just old cases with one more dose. In 6 that grew an oxide or a nitride, it grew no metal, but nothing else either. For 7 precursors, its temperatures of decomposition were a mean 219 K from the published ones (42% of the absolute temperature; +162 K with its sign), or 120 K (23%; +40 K) if their carbon can become graphite, against 85 K for guessing their median. Many of the published ones are only upper bounds, and one is disputed. On the old cases, which are no test of the changes, it grew the metal in 19 of the 24 that did (RPBE in 4, and rev-vdW-DF2 in 2 if every adsorbate crowds every other), and wrongly in 3 of the 11 that didn't. It was off by 78 K (16%; +58 K) in 18 lowest reported temperatures of growth, against 47 K for guessing, and by 267 K (50%; +255 K) in 8 of decomposition, or 126 K (24%; +37 K) with graphite, against 86 K. Temperatures outside 50 to 650 °C count as those ends, and without graphite 9 of the 15 precursors didn't decompose below 650 °C. Most of the processes that grew the metal burn the ligands of Ru, Rh or Ir, and none confirms the model's growth from a chloride, or of a silicide or an aluminide. The model also missed our pass mark on published processes for Co, Cu, Ni, Pt, W and four nitrides, with no silicide or aluminide among them. They were listed beforehand, but the model was then changed after runs on closely related cycles, and a few weren't calculated. In rev-vdW-DF2 it grew the metal in 13 of 15 that did (7 if every adsorbate crowds every other, and 4 in RPBE), though two of those were only a Cu precursor's own decomposition. The count stayed at 13 until more of nitrogen's steps were added, which made it 14, but that came after these results had been seen, so the gain is no test. It grew the metal in just 2 of 12 more that had been set aside as poorer tests. It grew a conducting nitride in 2 of 10 that did, and only from 450 °C. Of 28 that gave an oxide, another nitride or nothing, it wrongly grew the conductor in 11 (4 with that crowding), and nothing in 14. With O₂ or O₃ as the only co-reactant, all 12 processes of Co, Cu, Ni and W really gave oxides, but it gave the metal in 7. It was off by a mean 122 K (23% of the absolute temperature; +89 K with its sign) in 11 lowest reported temperatures of growth, most of all on the nitrides, against 79 K for guessing their median. In 11 temperatures of decomposition, many only bounds and none on Cu or Ni, it was off by 264 K (51%; +264 K), or 135 K (26%; +84 K) with graphite, against 66 K. Those figures count as 650 °C the 2 that didn't grow below that, and the 7 that didn't decompose (1 with graphite)."], "members": [{"member": "Co(CH2CHCH2)(CO)3", "note": "Perhaps lower in rev-vdW-DF2, r²SCAN+rVV10, optB88-vdW and RPBE. With no Hubbard U, rev-vdW-DF2 forms CoO from its elements with a static energy of -1.58 eV, 32% less in size than r²SCAN+rVV10's -2.33, so it may miss an oxide. The precursor's carbon has no sink in the model's main runs, so any that stays shuts the face, and limits the growth by assumption. A lack of deposition by the precursor alone, or a window's upper end, is therefore no sign that it's stable. In the other limit, if its carbon can also become graphite with no barrier, which may be too easy, the precursor alone first goes on depositing at 100 °C in rev-vdW-DF2. Only bare C atoms and chains become graphite, so any other fragments can jam the face, and delay that by over 100 K. Near or below the simulated amounts of C*, DFT's layers rebuild the face or react, so their saturation is unsure, and a real face may go on reacting.", "rev-vdW-DF2": 323.0, "r²SCAN+rVV10": 323.0, "optB88-vdW": 323.0, "RPBE": 323.0}, {"member": "Co(CO)3(NO)", "note": "None up to 923 K in rev-vdW-DF2, r²SCAN+rVV10, optB88-vdW and RPBE. In optB88-vdW it may lie at a temperature above 673 K whose equations couldn't be integrated. With no Hubbard U, rev-vdW-DF2 forms CoO from its elements with a static energy of -1.58 eV, 32% less in size than r²SCAN+rVV10's -2.33, so it may miss an oxide. The precursor's carbon has no sink in the model's main runs, so any that stays shuts the face, and limits the growth by assumption. A lack of deposition by the precursor alone, or a window's upper end, is therefore no sign that it's stable. In the other limit, if its carbon can also become graphite with no barrier, which may be too easy, the precursor alone first goes on depositing at 225 °C in rev-vdW-DF2. Only bare C atoms and chains become graphite, so any other fragments can jam the face, and delay that by over 100 K."}, {"member": "Co(EtCp)2", "note": "None up to 923 K in RPBE. Perhaps lower in rev-vdW-DF2, r²SCAN+rVV10 and optB88-vdW. The precursor's carbon has no sink in the model's main runs, so any that stays shuts the face, and limits the growth by assumption. A lack of deposition by the precursor alone, or a window's upper end, is therefore no sign that it's stable. In the other limit, if its carbon can also become graphite with no barrier, which may be too easy, the precursor alone first goes on depositing at 200 °C in rev-vdW-DF2. Only bare C atoms and chains become graphite, so any other fragments can jam the face, and delay that by over 100 K. Near or below the simulated amounts of C*, DFT's layers rebuild the face or react, so their saturation is unsure, and a real face may go on reacting.", "rev-vdW-DF2": 323.0, "r²SCAN+rVV10": 323.0, "optB88-vdW": 323.0}, {"member": "Co(Me-amd)2", "note": "None up to 923 K in RPBE. Perhaps lower in rev-vdW-DF2, r²SCAN+rVV10 and optB88-vdW. The precursor's carbon has no sink in the model's main runs, so any that stays shuts the face, and limits the growth by assumption. A lack of deposition by the precursor alone, or a window's upper end, is therefore no sign that it's stable. In the other limit, if its carbon can also become graphite with no barrier, which may be too easy, the precursor alone first goes on depositing at 250 °C in rev-vdW-DF2. Only bare C atoms and chains become graphite, so any other fragments can jam the face, and delay that by over 100 K. Each functional takes free Co(Me-amd)2 at its own lowest spin, with 1 unpaired electron in rev-vdW-DF2, but 3 in r²SCAN+rVV10. On the face they all began from rev-vdW-DF2's spin, so one that favours another may bind it too weakly, by up to several tenths of an eV. Near or below the simulated amounts of C*, DFT's layers rebuild the face or react, so their saturation is unsure, and a real face may go on reacting.", "rev-vdW-DF2": 323.0, "r²SCAN+rVV10": 323.0, "optB88-vdW": 323.0}, {"member": "Co(acac)2", "note": "None up to 923 K in RPBE. Perhaps lower in rev-vdW-DF2, r²SCAN+rVV10 and optB88-vdW. With no Hubbard U, rev-vdW-DF2 forms CoO from its elements with a static energy of -1.58 eV, 32% less in size than r²SCAN+rVV10's -2.33, so it may miss an oxide. The precursor's carbon has no sink in the model's main runs, so any that stays shuts the face, and limits the growth by assumption. A lack of deposition by the precursor alone, or a window's upper end, is therefore no sign that it's stable. Only bare C atoms and chains become graphite, so any other fragments can jam the face, and delay that by over 100 K. Each functional takes free Co(acac)2 at its own lowest spin, with 1 unpaired electron in rev-vdW-DF2, but 3 in r²SCAN+rVV10. On the face they all began from rev-vdW-DF2's spin, so one that favours another may bind it too weakly, by up to several tenths of an eV. Near or below the simulated amounts of C*, DFT's layers rebuild the face or react, so their saturation is unsure, and a real face may go on reacting.", "rev-vdW-DF2": 323.0, "r²SCAN+rVV10": 323.0, "optB88-vdW": 323.0}, {"member": "Co(acac)3", "note": "None up to 923 K in RPBE. Perhaps lower in rev-vdW-DF2, r²SCAN+rVV10 and optB88-vdW. With no Hubbard U, rev-vdW-DF2 forms CoO from its elements with a static energy of -1.58 eV, 32% less in size than r²SCAN+rVV10's -2.33, so it may miss an oxide. As the precursor lands, a ligand already lets go of much of its hold on the metal, so its binding includes that, and its first barriers aren't those of the whole molecule. Whether a search finds such a form is partly chance, and can make similar precursors' binding differ by over 2 eV. The precursor's carbon has no sink in the model's main runs, so any that stays shuts the face, and limits the growth by assumption. A lack of deposition by the precursor alone, or a window's upper end, is therefore no sign that it's stable. In the other limit, if its carbon can also become graphite with no barrier, which may be too easy, the precursor alone first goes on depositing at 175 °C in rev-vdW-DF2. Only bare C atoms and chains become graphite, so any other fragments can jam the face, and delay that by over 100 K. Near or below the simulated amounts of C*, DFT's layers rebuild the face or react, so their saturation is unsure, and a real face may go on reacting.", "rev-vdW-DF2": 323.0, "r²SCAN+rVV10": 323.0, "optB88-vdW": 323.0}, {"member": "Co(iPr-amd)2", "note": "None up to 923 K in RPBE. Perhaps lower in rev-vdW-DF2, r²SCAN+rVV10 and optB88-vdW. As the precursor lands, a ligand already lets go of much of its hold on the metal, so its binding includes that, and its first barriers aren't those of the whole molecule. Whether a search finds such a form is partly chance, and can make similar precursors' binding differ by over 2 eV. The precursor's carbon has no sink in the model's main runs, so any that stays shuts the face, and limits the growth by assumption. A lack of deposition by the precursor alone, or a window's upper end, is therefore no sign that it's stable. In the other limit, if its carbon can also become graphite with no barrier, which may be too easy, the precursor alone first goes on depositing at 375 °C in rev-vdW-DF2. Only bare C atoms and chains become graphite, so any other fragments can jam the face, and delay that by over 100 K. Each functional takes free Co(iPr-amd)2 at its own lowest spin, with 1 unpaired electron in rev-vdW-DF2, but 3 in r²SCAN+rVV10 and 3 in RPBE. On the face they all began from rev-vdW-DF2's spin, so one that favours another may bind it too weakly, by up to several tenths of an eV. Near or below the simulated amounts of C*, DFT's layers rebuild the face or react, so their saturation is unsure, and a real face may go on reacting.", "rev-vdW-DF2": 323.0, "r²SCAN+rVV10": 323.0, "optB88-vdW": 323.0}, {"member": "Co(tmeda)Cl2", "note": "None up to 923 K in RPBE. The precursor's carbon has no sink in the model's main runs, so any that stays shuts the face, and limits the growth by assumption. A lack of deposition by the precursor alone, or a window's upper end, is therefore no sign that it's stable. In the other limit, if its carbon can also become graphite with no barrier, which may be too easy, the precursor alone still stops up to 650 °C in rev-vdW-DF2. Other residues, or fragments that don't reach bare C, can still shut the face, so that is no sign of stability either.", "r²SCAN+rVV10": 498.0}, {"member": "Co2(CO)8", "note": "None up to 923 K in rev-vdW-DF2, r²SCAN+rVV10, optB88-vdW and RPBE. With no Hubbard U, rev-vdW-DF2 forms CoO from its elements with a static energy of -1.58 eV, 32% less in size than r²SCAN+rVV10's -2.33, so it may miss an oxide. The precursor's carbon has no sink in the model's main runs, so any that stays shuts the face, and limits the growth by assumption. A lack of deposition by the precursor alone, or a window's upper end, is therefore no sign that it's stable. In the other limit, if its carbon can also become graphite with no barrier, which may be too easy, the precursor alone first goes on depositing at 50 °C in rev-vdW-DF2. Only bare C atoms and chains become graphite, so any other fragments can jam the face, and delay that by over 100 K. Near or below the simulated amounts of C*, DFT's layers rebuild the face or react, so their saturation is unsure, and a real face may go on reacting."}, {"member": "CoCp(CO)2", "note": "Perhaps lower in rev-vdW-DF2, r²SCAN+rVV10 and optB88-vdW. With no Hubbard U, rev-vdW-DF2 forms CoO from its elements with a static energy of -1.58 eV, 32% less in size than r²SCAN+rVV10's -2.33, so it may miss an oxide. The precursor's carbon has no sink in the model's main runs, so any that stays shuts the face, and limits the growth by assumption. A lack of deposition by the precursor alone, or a window's upper end, is therefore no sign that it's stable. In the other limit, if its carbon can also become graphite with no barrier, which may be too easy, the precursor alone first goes on depositing at 225 °C in rev-vdW-DF2. Only bare C atoms and chains become graphite, so any other fragments can jam the face, and delay that by over 100 K. Near or below the simulated amounts of C*, DFT's layers rebuild the face or react, so their saturation is unsure, and a real face may go on reacting.", "rev-vdW-DF2": 323.0, "r²SCAN+rVV10": 323.0, "optB88-vdW": 323.0, "RPBE": 423.0}, {"member": "CoCp2", "note": "None up to 923 K in RPBE. Perhaps lower in rev-vdW-DF2, r²SCAN+rVV10 and optB88-vdW. The precursor's carbon has no sink in the model's main runs, so any that stays shuts the face, and limits the growth by assumption. A lack of deposition by the precursor alone, or a window's upper end, is therefore no sign that it's stable. In the other limit, if its carbon can also become graphite with no barrier, which may be too easy, the precursor alone first goes on depositing at 200 °C in rev-vdW-DF2. Only bare C atoms and chains become graphite, so any other fragments can jam the face, and delay that by over 100 K. Near or below the simulated amounts of C*, DFT's layers rebuild the face or react, so their saturation is unsure, and a real face may go on reacting.", "rev-vdW-DF2": 323.0, "r²SCAN+rVV10": 323.0, "optB88-vdW": 323.0}]}, {"quantity": "the lowest temperature at which the precursor by itself goes on depositing if its carbon can also become graphite with no barrier, in K", "methods_and_checks": ["Our own mean-field simulations of thermal ALD on one face of the film, every 25 °C from 50 to 650 °C, with rate constants from plane-wave DFT: rev-vdW-DF2's structures and vibrations, and each functional's single points. Doses are 10 Pa of the precursor for 2 s and 100 Pa of each co-reactant for 10 s. optB88-vdW is close kin to rev-vdW-DF2, and RPBE has no dispersion, which can give a molecule a false barrier to landing. The model has only the film's own surface and buries free carbon only where a quantity says so, so it can miss the decomposition that ends a real window. It assumes that by-products never return, so that an uphill cycle can run, that a dose of Si or B limits itself, and that just one layer of a compound film can react in a cycle, and mixes freely. It also assumes that H and a co-reactant's own species don't crowd the precursor's, though in DFT's layers they do. Many windows rest on that, so a note gives rev-vdW-DF2's value with shared crowding where it differs. Each cycle has its own list of steps, whose choice can change a carbon-bearing precursor's growth hundreds of times, and decide whether there is any. A full layer can jam, since a step's products need their whole size in it, which can give a false lack of growth. Growth can be very sensitive to those sizes: making one residue 7% smaller cut one cycle's a hundredfold, and giving fragments that differ only in H their own sizes, in place of one, moved some onsets by over 200 K, in several functionals alike. Growth counts as the film's where it's near its composition, the precursor doesn't go on depositing with its residues, and no one foreign solid stays favoured, with over one atom a nm² of its foreign elements on the face, through all the doses (in unlimited growth, the precursor's) of the last cycle, or of most of the last ones where they swing. One usually is after some dose, so a real film may be impure. Growth doesn't count as self-limited where a longer dose of the precursor, or of a co-reactant with Al or Zn, was found to raise the deposit steeply, to several layers. All four functionals put every checked deposition from a halide, a carbonyl or RuO4 too far uphill, by about half of its enthalpy's mean size, so a lack of growth, or etching, may be false even where they agree. This model missed our pass mark against published processes (70% of each outcome right, and temperatures within 50 K, better than guessing their median and 75% in order). So did an earlier version, whose cases guided its changes. It ran at its own doses, on flat faces, and is fitted to no case, but wasn't built blind to any. Growth counted, self-limited or not, at any temperature that the paper tried, unless one foreign solid stayed favoured. The figures are rev-vdW-DF2's. Its new cases are too few for a pass. Of 6 processes that grew the metal, it grew it in 3, but all of those are just old cases with one more dose. In 6 that grew an oxide or a nitride, it grew no metal, but nothing else either. For 7 precursors, its temperatures of decomposition were a mean 219 K from the published ones (42% of the absolute temperature; +162 K with its sign), or 120 K (23%; +40 K) if their carbon can become graphite, against 85 K for guessing their median. Many of the published ones are only upper bounds, and one is disputed. On the old cases, which are no test of the changes, it grew the metal in 19 of the 24 that did (RPBE in 4, and rev-vdW-DF2 in 2 if every adsorbate crowds every other), and wrongly in 3 of the 11 that didn't. It was off by 78 K (16%; +58 K) in 18 lowest reported temperatures of growth, against 47 K for guessing, and by 267 K (50%; +255 K) in 8 of decomposition, or 126 K (24%; +37 K) with graphite, against 86 K. Temperatures outside 50 to 650 °C count as those ends, and without graphite 9 of the 15 precursors didn't decompose below 650 °C. Most of the processes that grew the metal burn the ligands of Ru, Rh or Ir, and none confirms the model's growth from a chloride, or of a silicide or an aluminide. The model also missed our pass mark on published processes for Co, Cu, Ni, Pt, W and four nitrides, with no silicide or aluminide among them. They were listed beforehand, but the model was then changed after runs on closely related cycles, and a few weren't calculated. In rev-vdW-DF2 it grew the metal in 13 of 15 that did (7 if every adsorbate crowds every other, and 4 in RPBE), though two of those were only a Cu precursor's own decomposition. The count stayed at 13 until more of nitrogen's steps were added, which made it 14, but that came after these results had been seen, so the gain is no test. It grew the metal in just 2 of 12 more that had been set aside as poorer tests. It grew a conducting nitride in 2 of 10 that did, and only from 450 °C. Of 28 that gave an oxide, another nitride or nothing, it wrongly grew the conductor in 11 (4 with that crowding), and nothing in 14. With O₂ or O₃ as the only co-reactant, all 12 processes of Co, Cu, Ni and W really gave oxides, but it gave the metal in 7. It was off by a mean 122 K (23% of the absolute temperature; +89 K with its sign) in 11 lowest reported temperatures of growth, most of all on the nitrides, against 79 K for guessing their median. In 11 temperatures of decomposition, many only bounds and none on Cu or Ni, it was off by 264 K (51%; +264 K), or 135 K (26%; +84 K) with graphite, against 66 K. Those figures count as 650 °C the 2 that didn't grow below that, and the 7 that didn't decompose (1 with graphite)."], "members": [{"member": "Co(CH2CHCH2)(CO)3", "note": "With shared crowding, 423 K. With no Hubbard U, rev-vdW-DF2 forms CoO from its elements with a static energy of -1.58 eV, 32% less in size than r²SCAN+rVV10's -2.33, so it may miss an oxide. The precursor's carbon has no sink in the model's main runs, so any that stays shuts the face, and limits the growth by assumption. A lack of deposition by the precursor alone, or a window's upper end, is therefore no sign that it's stable. In the other limit, if its carbon can also become graphite with no barrier, which may be too easy, the precursor alone first goes on depositing at 100 °C in rev-vdW-DF2. Only bare C atoms and chains become graphite, so any other fragments can jam the face, and delay that by over 100 K. Near or below the simulated amounts of C*, DFT's layers rebuild the face or react, so their saturation is unsure, and a real face may go on reacting.", "rev-vdW-DF2": 373.0, "r²SCAN+rVV10": 423.0, "optB88-vdW": 398.0, "RPBE": 423.0}, {"member": "Co(CO)3(NO)", "note": "No temperature can be given in RPBE. With no Hubbard U, rev-vdW-DF2 forms CoO from its elements with a static energy of -1.58 eV, 32% less in size than r²SCAN+rVV10's -2.33, so it may miss an oxide. The precursor's carbon has no sink in the model's main runs, so any that stays shuts the face, and limits the growth by assumption. A lack of deposition by the precursor alone, or a window's upper end, is therefore no sign that it's stable. In the other limit, if its carbon can also become graphite with no barrier, which may be too easy, the precursor alone first goes on depositing at 225 °C in rev-vdW-DF2. Only bare C atoms and chains become graphite, so any other fragments can jam the face, and delay that by over 100 K.", "rev-vdW-DF2": 498.0, "r²SCAN+rVV10": 448.0, "optB88-vdW": 498.0}, {"member": "Co(EtCp)2", "note": "No temperature can be given in RPBE. With shared crowding, 498 K. The precursor's carbon has no sink in the model's main runs, so any that stays shuts the face, and limits the growth by assumption. A lack of deposition by the precursor alone, or a window's upper end, is therefore no sign that it's stable. In the other limit, if its carbon can also become graphite with no barrier, which may be too easy, the precursor alone first goes on depositing at 200 °C in rev-vdW-DF2. Only bare C atoms and chains become graphite, so any other fragments can jam the face, and delay that by over 100 K. Near or below the simulated amounts of C*, DFT's layers rebuild the face or react, so their saturation is unsure, and a real face may go on reacting."}, {"member": "Co(Me-amd)2", "note": "No temperature can be given in RPBE. The precursor's carbon has no sink in the model's main runs, so any that stays shuts the face, and limits the growth by assumption. A lack of deposition by the precursor alone, or a window's upper end, is therefore no sign that it's stable. In the other limit, if its carbon can also become graphite with no barrier, which may be too easy, the precursor alone first goes on depositing at 250 °C in rev-vdW-DF2. Only bare C atoms and chains become graphite, so any other fragments can jam the face, and delay that by over 100 K. Each functional takes free Co(Me-amd)2 at its own lowest spin, with 1 unpaired electron in rev-vdW-DF2, but 3 in r²SCAN+rVV10. On the face they all began from rev-vdW-DF2's spin, so one that favours another may bind it too weakly, by up to several tenths of an eV. Near or below the simulated amounts of C*, DFT's layers rebuild the face or react, so their saturation is unsure, and a real face may go on reacting.", "rev-vdW-DF2": 523.0, "r²SCAN+rVV10": 573.0, "optB88-vdW": 548.0}, {"member": "Co(acac)2", "note": "No temperature can be given in RPBE. With no Hubbard U, rev-vdW-DF2 forms CoO from its elements with a static energy of -1.58 eV, 32% less in size than r²SCAN+rVV10's -2.33, so it may miss an oxide. The precursor's carbon has no sink in the model's main runs, so any that stays shuts the face, and limits the growth by assumption. A lack of deposition by the precursor alone, or a window's upper end, is therefore no sign that it's stable. Only bare C atoms and chains become graphite, so any other fragments can jam the face, and delay that by over 100 K. Each functional takes free Co(acac)2 at its own lowest spin, with 1 unpaired electron in rev-vdW-DF2, but 3 in r²SCAN+rVV10. On the face they all began from rev-vdW-DF2's spin, so one that favours another may bind it too weakly, by up to several tenths of an eV. Near or below the simulated amounts of C*, DFT's layers rebuild the face or react, so their saturation is unsure, and a real face may go on reacting.", "rev-vdW-DF2": 423.0, "optB88-vdW": 423.0}, {"member": "Co(acac)3", "note": "No temperature can be given in RPBE. With no Hubbard U, rev-vdW-DF2 forms CoO from its elements with a static energy of -1.58 eV, 32% less in size than r²SCAN+rVV10's -2.33, so it may miss an oxide. As the precursor lands, a ligand already lets go of much of its hold on the metal, so its binding includes that, and its first barriers aren't those of the whole molecule. Whether a search finds such a form is partly chance, and can make similar precursors' binding differ by over 2 eV. The precursor's carbon has no sink in the model's main runs, so any that stays shuts the face, and limits the growth by assumption. A lack of deposition by the precursor alone, or a window's upper end, is therefore no sign that it's stable. In the other limit, if its carbon can also become graphite with no barrier, which may be too easy, the precursor alone first goes on depositing at 175 °C in rev-vdW-DF2. Only bare C atoms and chains become graphite, so any other fragments can jam the face, and delay that by over 100 K. Near or below the simulated amounts of C*, DFT's layers rebuild the face or react, so their saturation is unsure, and a real face may go on reacting.", "rev-vdW-DF2": 448.0, "optB88-vdW": 423.0}, {"member": "Co(iPr-amd)2", "note": "No temperature can be given in RPBE. As the precursor lands, a ligand already lets go of much of its hold on the metal, so its binding includes that, and its first barriers aren't those of the whole molecule. Whether a search finds such a form is partly chance, and can make similar precursors' binding differ by over 2 eV. The precursor's carbon has no sink in the model's main runs, so any that stays shuts the face, and limits the growth by assumption. A lack of deposition by the precursor alone, or a window's upper end, is therefore no sign that it's stable. In the other limit, if its carbon can also become graphite with no barrier, which may be too easy, the precursor alone first goes on depositing at 375 °C in rev-vdW-DF2. Only bare C atoms and chains become graphite, so any other fragments can jam the face, and delay that by over 100 K. Each functional takes free Co(iPr-amd)2 at its own lowest spin, with 1 unpaired electron in rev-vdW-DF2, but 3 in r²SCAN+rVV10 and 3 in RPBE. On the face they all began from rev-vdW-DF2's spin, so one that favours another may bind it too weakly, by up to several tenths of an eV. Near or below the simulated amounts of C*, DFT's layers rebuild the face or react, so their saturation is unsure, and a real face may go on reacting.", "rev-vdW-DF2": 648.0, "optB88-vdW": 648.0}, {"member": "Co(tmeda)Cl2", "note": "No temperature can be given in rev-vdW-DF2, r²SCAN+rVV10, optB88-vdW and RPBE. The precursor's carbon has no sink in the model's main runs, so any that stays shuts the face, and limits the growth by assumption. A lack of deposition by the precursor alone, or a window's upper end, is therefore no sign that it's stable. In the other limit, if its carbon can also become graphite with no barrier, which may be too easy, the precursor alone still stops up to 650 °C in rev-vdW-DF2. Other residues, or fragments that don't reach bare C, can still shut the face, so that is no sign of stability either."}, {"member": "Co2(CO)8", "note": "Perhaps lower in rev-vdW-DF2, r²SCAN+rVV10, optB88-vdW and RPBE. With no Hubbard U, rev-vdW-DF2 forms CoO from its elements with a static energy of -1.58 eV, 32% less in size than r²SCAN+rVV10's -2.33, so it may miss an oxide. The precursor's carbon has no sink in the model's main runs, so any that stays shuts the face, and limits the growth by assumption. A lack of deposition by the precursor alone, or a window's upper end, is therefore no sign that it's stable. In the other limit, if its carbon can also become graphite with no barrier, which may be too easy, the precursor alone first goes on depositing at 50 °C in rev-vdW-DF2. Only bare C atoms and chains become graphite, so any other fragments can jam the face, and delay that by over 100 K. Near or below the simulated amounts of C*, DFT's layers rebuild the face or react, so their saturation is unsure, and a real face may go on reacting.", "rev-vdW-DF2": 323.0, "r²SCAN+rVV10": 323.0, "optB88-vdW": 323.0, "RPBE": 323.0}, {"member": "CoCp(CO)2", "note": "With shared crowding, 523 K. With no Hubbard U, rev-vdW-DF2 forms CoO from its elements with a static energy of -1.58 eV, 32% less in size than r²SCAN+rVV10's -2.33, so it may miss an oxide. The precursor's carbon has no sink in the model's main runs, so any that stays shuts the face, and limits the growth by assumption. A lack of deposition by the precursor alone, or a window's upper end, is therefore no sign that it's stable. In the other limit, if its carbon can also become graphite with no barrier, which may be too easy, the precursor alone first goes on depositing at 225 °C in rev-vdW-DF2. Only bare C atoms and chains become graphite, so any other fragments can jam the face, and delay that by over 100 K. Near or below the simulated amounts of C*, DFT's layers rebuild the face or react, so their saturation is unsure, and a real face may go on reacting.", "rev-vdW-DF2": 498.0, "r²SCAN+rVV10": 548.0, "optB88-vdW": 548.0, "RPBE": 548.0}, {"member": "CoCp2", "note": "No temperature can be given in RPBE. With shared crowding, 498 K. The precursor's carbon has no sink in the model's main runs, so any that stays shuts the face, and limits the growth by assumption. A lack of deposition by the precursor alone, or a window's upper end, is therefore no sign that it's stable. In the other limit, if its carbon can also become graphite with no barrier, which may be too easy, the precursor alone first goes on depositing at 200 °C in rev-vdW-DF2. Only bare C atoms and chains become graphite, so any other fragments can jam the face, and delay that by over 100 K. Near or below the simulated amounts of C*, DFT's layers rebuild the face or react, so their saturation is unsure, and a real face may go on reacting.", "r²SCAN+rVV10": 523.0, "optB88-vdW": 523.0}]}, {"quantity": "the width of the film's window of self-limited growth up to 400 °C, in K (25 for each temperature in it)", "methods_and_checks": ["Our own mean-field simulations of thermal ALD on one face of the film, every 25 °C from 50 to 650 °C, with rate constants from plane-wave DFT: rev-vdW-DF2's structures and vibrations, and each functional's single points. Doses are 10 Pa of the precursor for 2 s and 100 Pa of each co-reactant for 10 s. optB88-vdW is close kin to rev-vdW-DF2, and RPBE has no dispersion, which can give a molecule a false barrier to landing. The model has only the film's own surface and buries free carbon only where a quantity says so, so it can miss the decomposition that ends a real window. It assumes that by-products never return, so that an uphill cycle can run, that a dose of Si or B limits itself, and that just one layer of a compound film can react in a cycle, and mixes freely. It also assumes that H and a co-reactant's own species don't crowd the precursor's, though in DFT's layers they do. Many windows rest on that, so a note gives rev-vdW-DF2's value with shared crowding where it differs. Each cycle has its own list of steps, whose choice can change a carbon-bearing precursor's growth hundreds of times, and decide whether there is any. A full layer can jam, since a step's products need their whole size in it, which can give a false lack of growth. Growth can be very sensitive to those sizes: making one residue 7% smaller cut one cycle's a hundredfold, and giving fragments that differ only in H their own sizes, in place of one, moved some onsets by over 200 K, in several functionals alike. Growth counts as the film's where it's near its composition, the precursor doesn't go on depositing with its residues, and no one foreign solid stays favoured, with over one atom a nm² of its foreign elements on the face, through all the doses (in unlimited growth, the precursor's) of the last cycle, or of most of the last ones where they swing. One usually is after some dose, so a real film may be impure. Growth doesn't count as self-limited where a longer dose of the precursor, or of a co-reactant with Al or Zn, was found to raise the deposit steeply, to several layers. All four functionals put every checked deposition from a halide, a carbonyl or RuO4 too far uphill, by about half of its enthalpy's mean size, so a lack of growth, or etching, may be false even where they agree. This model missed our pass mark against published processes (70% of each outcome right, and temperatures within 50 K, better than guessing their median and 75% in order). So did an earlier version, whose cases guided its changes. It ran at its own doses, on flat faces, and is fitted to no case, but wasn't built blind to any. Growth counted, self-limited or not, at any temperature that the paper tried, unless one foreign solid stayed favoured. The figures are rev-vdW-DF2's. Its new cases are too few for a pass. Of 6 processes that grew the metal, it grew it in 3, but all of those are just old cases with one more dose. In 6 that grew an oxide or a nitride, it grew no metal, but nothing else either. For 7 precursors, its temperatures of decomposition were a mean 219 K from the published ones (42% of the absolute temperature; +162 K with its sign), or 120 K (23%; +40 K) if their carbon can become graphite, against 85 K for guessing their median. Many of the published ones are only upper bounds, and one is disputed. On the old cases, which are no test of the changes, it grew the metal in 19 of the 24 that did (RPBE in 4, and rev-vdW-DF2 in 2 if every adsorbate crowds every other), and wrongly in 3 of the 11 that didn't. It was off by 78 K (16%; +58 K) in 18 lowest reported temperatures of growth, against 47 K for guessing, and by 267 K (50%; +255 K) in 8 of decomposition, or 126 K (24%; +37 K) with graphite, against 86 K. Temperatures outside 50 to 650 °C count as those ends, and without graphite 9 of the 15 precursors didn't decompose below 650 °C. Most of the processes that grew the metal burn the ligands of Ru, Rh or Ir, and none confirms the model's growth from a chloride, or of a silicide or an aluminide. The model also missed our pass mark on published processes for Co, Cu, Ni, Pt, W and four nitrides, with no silicide or aluminide among them. They were listed beforehand, but the model was then changed after runs on closely related cycles, and a few weren't calculated. In rev-vdW-DF2 it grew the metal in 13 of 15 that did (7 if every adsorbate crowds every other, and 4 in RPBE), though two of those were only a Cu precursor's own decomposition. The count stayed at 13 until more of nitrogen's steps were added, which made it 14, but that came after these results had been seen, so the gain is no test. It grew the metal in just 2 of 12 more that had been set aside as poorer tests. It grew a conducting nitride in 2 of 10 that did, and only from 450 °C. Of 28 that gave an oxide, another nitride or nothing, it wrongly grew the conductor in 11 (4 with that crowding), and nothing in 14. With O₂ or O₃ as the only co-reactant, all 12 processes of Co, Cu, Ni and W really gave oxides, but it gave the metal in 7. It was off by a mean 122 K (23% of the absolute temperature; +89 K with its sign) in 11 lowest reported temperatures of growth, most of all on the nitrides, against 79 K for guessing their median. In 11 temperatures of decomposition, many only bounds and none on Cu or Ni, it was off by 264 K (51%; +264 K), or 135 K (26%; +84 K) with graphite, against 66 K. Those figures count as 650 °C the 2 that didn't grow below that, and the 7 that didn't decompose (1 with graphite)."], "members": [{"member": "Co(CH2CHCH2)(CO)3", "note": "With shared crowding, 0 K. The precursor's own deposition leaves 75 K of rev-vdW-DF2's window if its carbon can also become graphite with no barrier. At 225 °C rev-vdW-DF2 favours solid C after Co(CH2CHCH2)(CO)3, by 1.08 eV an atom; and Co3O4 after O2, by 0.78 eV an atom; and C after CH3OH, by 0.34 eV an atom. The model keeps such atoms on top, for another dose to remove, so a real film may be less pure, or that solid. With no Hubbard U, rev-vdW-DF2 forms CoO from its elements with a static energy of -1.58 eV, 32% less in size than r²SCAN+rVV10's -2.33, so it may miss an oxide. The precursor's carbon has no sink in the model's main runs, so any that stays shuts the face, and limits the growth by assumption. A lack of deposition by the precursor alone, or a window's upper end, is therefore no sign that it's stable. In the other limit, if its carbon can also become graphite with no barrier, which may be too easy, the precursor alone first goes on depositing at 100 °C in rev-vdW-DF2. Only bare C atoms and chains become graphite, so any other fragments can jam the face, and delay that by over 100 K. CoO leaves as fast as its vapour pressure in the model allows at 650 °C in RPBE. That rate is an upper bound, and the pressure can be several powers of ten off, so any etching, onset or end of growth there is unsure. Near or below the simulated amounts of C*, DFT's layers rebuild the face or react, so their saturation is unsure, and a real face may go on reacting.", "rev-vdW-DF2": 375.0, "optB88-vdW": 350.0, "RPBE": 250.0}, {"member": "Co(CO)3(NO)", "note": "With no Hubbard U, rev-vdW-DF2 forms CoO from its elements with a static energy of -1.58 eV, 32% less in size than r²SCAN+rVV10's -2.33, so it may miss an oxide. The precursor's carbon has no sink in the model's main runs, so any that stays shuts the face, and limits the growth by assumption. A lack of deposition by the precursor alone, or a window's upper end, is therefore no sign that it's stable. In the other limit, if its carbon can also become graphite with no barrier, which may be too easy, the precursor alone first goes on depositing at 225 °C in rev-vdW-DF2. Only bare C atoms and chains become graphite, so any other fragments can jam the face, and delay that by over 100 K. CoO leaves as fast as its vapour pressure in the model allows at 650 °C in RPBE. That rate is an upper bound, and the pressure can be several powers of ten off, so any etching, onset or end of growth there is unsure. Growth counts as self-limited at 275 °C in RPBE, but may not be saturated, since at up to 100 K less the deposit rises steeply with a longer dose.", "rev-vdW-DF2": 0.0, "r²SCAN+rVV10": 0.0, "optB88-vdW": 0.0, "RPBE": 50.0}, {"member": "Co(EtCp)2", "note": "With shared crowding, 0 K. The precursor's own deposition leaves 0 K of rev-vdW-DF2's window if its carbon can also become graphite with no barrier. At 300 °C rev-vdW-DF2 favours solid C after Co(EtCp)2, by 0.85 eV an atom; and Co3O4 after O2, by 0.73 eV an atom; and C after CH3OH, by 0.45 eV an atom. The model keeps such atoms on top, for another dose to remove, so a real film may be less pure, or that solid. With no Hubbard U, rev-vdW-DF2 forms CoO from its elements with a static energy of -1.58 eV, 32% less in size than r²SCAN+rVV10's -2.33, so it may miss an oxide. The precursor's carbon has no sink in the model's main runs, so any that stays shuts the face, and limits the growth by assumption. A lack of deposition by the precursor alone, or a window's upper end, is therefore no sign that it's stable. In the other limit, if its carbon can also become graphite with no barrier, which may be too easy, the precursor alone first goes on depositing at 200 °C in rev-vdW-DF2. Only bare C atoms and chains become graphite, so any other fragments can jam the face, and delay that by over 100 K. CoO leaves as fast as its vapour pressure in the model allows at 650 °C in RPBE. That rate is an upper bound, and the pressure can be several powers of ten off, so any etching, onset or end of growth there is unsure. Near or below the simulated amounts of C*, DFT's layers rebuild the face or react, so their saturation is unsure, and a real face may go on reacting.", "rev-vdW-DF2": 225.0, "r²SCAN+rVV10": 250.0, "optB88-vdW": 250.0, "RPBE": 0.0}, {"member": "Co(Me-amd)2", "note": "With shared crowding, 0 K. The precursor's own deposition leaves 0 K of rev-vdW-DF2's window if its carbon can also become graphite with no barrier. At 350 °C rev-vdW-DF2 favours solid C after Co(Me-amd)2, by 0.82 eV an atom; and Co3O4 after O2, by 0.69 eV an atom; and C after CH3OH, by 0.50 eV an atom. The model keeps such atoms on top, for another dose to remove, so a real film may be less pure, or that solid. With no Hubbard U, rev-vdW-DF2 forms CoO from its elements with a static energy of -1.58 eV, 32% less in size than r²SCAN+rVV10's -2.33, so it may miss an oxide. The precursor's carbon has no sink in the model's main runs, so any that stays shuts the face, and limits the growth by assumption. A lack of deposition by the precursor alone, or a window's upper end, is therefore no sign that it's stable. In the other limit, if its carbon can also become graphite with no barrier, which may be too easy, the precursor alone first goes on depositing at 250 °C in rev-vdW-DF2. Only bare C atoms and chains become graphite, so any other fragments can jam the face, and delay that by over 100 K. CoO leaves as fast as its vapour pressure in the model allows at 650 °C in RPBE. That rate is an upper bound, and the pressure can be several powers of ten off, so any etching, onset or end of growth there is unsure. Each functional takes free Co(Me-amd)2 at its own lowest spin, with 1 unpaired electron in rev-vdW-DF2, but 3 in r²SCAN+rVV10. On the face they all began from rev-vdW-DF2's spin, so one that favours another may bind it too weakly, by up to several tenths of an eV. Near or below the simulated amounts of C*, DFT's layers rebuild the face or react, so their saturation is unsure, and a real face may go on reacting.", "r²SCAN+rVV10": 100.0, "optB88-vdW": 125.0, "RPBE": 0.0}, {"member": "Co(acac)2", "note": "With shared crowding, 0 K. The precursor's own deposition leaves 0 K of rev-vdW-DF2's window if its carbon can also become graphite with no barrier. At 300 °C rev-vdW-DF2 favours solid C after Co(acac)2, by 1.03 eV an atom; and Co3O4 after O2, by 0.73 eV an atom; and C after CH3OH, by 0.45 eV an atom. The model keeps such atoms on top, for another dose to remove, so a real film may be less pure, or that solid. With no Hubbard U, rev-vdW-DF2 forms CoO from its elements with a static energy of -1.58 eV, 32% less in size than r²SCAN+rVV10's -2.33, so it may miss an oxide. The precursor's carbon has no sink in the model's main runs, so any that stays shuts the face, and limits the growth by assumption. A lack of deposition by the precursor alone, or a window's upper end, is therefore no sign that it's stable. Only bare C atoms and chains become graphite, so any other fragments can jam the face, and delay that by over 100 K. CoO leaves as fast as its vapour pressure in the model allows at 650 °C in RPBE. That rate is an upper bound, and the pressure can be several powers of ten off, so any etching, onset or end of growth there is unsure. Each functional takes free Co(acac)2 at its own lowest spin, with 1 unpaired electron in rev-vdW-DF2, but 3 in r²SCAN+rVV10. On the face they all began from rev-vdW-DF2's spin, so one that favours another may bind it too weakly, by up to several tenths of an eV. Near or below the simulated amounts of C*, DFT's layers rebuild the face or react, so their saturation is unsure, and a real face may go on reacting.", "rev-vdW-DF2": 250.0, "r²SCAN+rVV10": 250.0, "optB88-vdW": 275.0, "RPBE": 0.0}, {"member": "Co(acac)3", "note": "With shared crowding, 0 K. The precursor's own deposition leaves 0 K of rev-vdW-DF2's window if its carbon can also become graphite with no barrier. At 300 °C rev-vdW-DF2 favours solid C after Co(acac)3, by 0.76 eV an atom; and Co3O4 after O2, by 0.73 eV an atom; and C after CH3OH, by 0.45 eV an atom. The model keeps such atoms on top, for another dose to remove, so a real film may be less pure, or that solid. With no Hubbard U, rev-vdW-DF2 forms CoO from its elements with a static energy of -1.58 eV, 32% less in size than r²SCAN+rVV10's -2.33, so it may miss an oxide. As the precursor lands, a ligand already lets go of much of its hold on the metal, so its binding includes that, and its first barriers aren't those of the whole molecule. Whether a search finds such a form is partly chance, and can make similar precursors' binding differ by over 2 eV. The precursor's carbon has no sink in the model's main runs, so any that stays shuts the face, and limits the growth by assumption. A lack of deposition by the precursor alone, or a window's upper end, is therefore no sign that it's stable. In the other limit, if its carbon can also become graphite with no barrier, which may be too easy, the precursor alone first goes on depositing at 175 °C in rev-vdW-DF2. Only bare C atoms and chains become graphite, so any other fragments can jam the face, and delay that by over 100 K. CoO leaves as fast as its vapour pressure in the model allows at 650 °C in RPBE. That rate is an upper bound, and the pressure can be several powers of ten off, so any etching, onset or end of growth there is unsure. Near or below the simulated amounts of C*, DFT's layers rebuild the face or react, so their saturation is unsure, and a real face may go on reacting.", "rev-vdW-DF2": 225.0, "r²SCAN+rVV10": 250.0, "optB88-vdW": 250.0, "RPBE": 0.0}, {"member": "Co(iPr-amd)2", "note": "With shared crowding, 0 K. The precursor's own deposition leaves 50 K of rev-vdW-DF2's window if its carbon can also become graphite with no barrier. At 375 °C rev-vdW-DF2 favours solid C after Co(iPr-amd)2, by 0.71 eV an atom; and Co3O4 after O2, by 0.67 eV an atom; and C after CH3OH, by 0.52 eV an atom. The model keeps such atoms on top, for another dose to remove, so a real film may be less pure, or that solid. With no Hubbard U, rev-vdW-DF2 forms CoO from its elements with a static energy of -1.58 eV, 32% less in size than r²SCAN+rVV10's -2.33, so it may miss an oxide. As the precursor lands, a ligand already lets go of much of its hold on the metal, so its binding includes that, and its first barriers aren't those of the whole molecule. Whether a search finds such a form is partly chance, and can make similar precursors' binding differ by over 2 eV. The precursor's carbon has no sink in the model's main runs, so any that stays shuts the face, and limits the growth by assumption. A lack of deposition by the precursor alone, or a window's upper end, is therefore no sign that it's stable. In the other limit, if its carbon can also become graphite with no barrier, which may be too easy, the precursor alone first goes on depositing at 375 °C in rev-vdW-DF2. Only bare C atoms and chains become graphite, so any other fragments can jam the face, and delay that by over 100 K. CoO leaves as fast as its vapour pressure in the model allows at 650 °C in RPBE. That rate is an upper bound, and the pressure can be several powers of ten off, so any etching, onset or end of growth there is unsure. Each functional takes free Co(iPr-amd)2 at its own lowest spin, with 1 unpaired electron in rev-vdW-DF2, but 3 in r²SCAN+rVV10 and 3 in RPBE. On the face they all began from rev-vdW-DF2's spin, so one that favours another may bind it too weakly, by up to several tenths of an eV. Near or below the simulated amounts of C*, DFT's layers rebuild the face or react, so their saturation is unsure, and a real face may go on reacting.", "rev-vdW-DF2": 100.0, "r²SCAN+rVV10": 175.0, "optB88-vdW": 125.0, "RPBE": 0.0}, {"member": "Co(tmeda)Cl2", "note": "With no Hubbard U, rev-vdW-DF2 forms CoO from its elements with a static energy of -1.58 eV, 32% less in size than r²SCAN+rVV10's -2.33, so it may miss an oxide. The precursor's carbon has no sink in the model's main runs, so any that stays shuts the face, and limits the growth by assumption. A lack of deposition by the precursor alone, or a window's upper end, is therefore no sign that it's stable. In the other limit, if its carbon can also become graphite with no barrier, which may be too easy, the precursor alone still stops up to 650 °C in rev-vdW-DF2. Other residues, or fragments that don't reach bare C, can still shut the face, so that is no sign of stability either. CoO leaves as fast as its vapour pressure in the model allows at 650 °C in RPBE. That rate is an upper bound, and the pressure can be several powers of ten off, so any etching, onset or end of growth there is unsure.", "rev-vdW-DF2": 0.0, "r²SCAN+rVV10": 0.0, "optB88-vdW": 0.0, "RPBE": 0.0}, {"member": "Co2(CO)8", "note": "With shared crowding, 0 K. At 50 °C rev-vdW-DF2 favours solid C after Co2(CO)8, by 0.32 eV an atom; and Co3O4 after O2, by 0.91 eV an atom; and Co3O4 after CH3OH, by 0.12 eV an atom. The model keeps such atoms on top, for another dose to remove, so a real film may be less pure, or that solid. With no Hubbard U, rev-vdW-DF2 forms CoO from its elements with a static energy of -1.58 eV, 32% less in size than r²SCAN+rVV10's -2.33, so it may miss an oxide. The precursor's carbon has no sink in the model's main runs, so any that stays shuts the face, and limits the growth by assumption. A lack of deposition by the precursor alone, or a window's upper end, is therefore no sign that it's stable. In the other limit, if its carbon can also become graphite with no barrier, which may be too easy, the precursor alone first goes on depositing at 50 °C in rev-vdW-DF2. Only bare C atoms and chains become graphite, so any other fragments can jam the face, and delay that by over 100 K. CoO leaves as fast as its vapour pressure in the model allows at 650 °C in RPBE. That rate is an upper bound, and the pressure can be several powers of ten off, so any etching, onset or end of growth there is unsure. Near or below the simulated amounts of C*, DFT's layers rebuild the face or react, so their saturation is unsure, and a real face may go on reacting.", "r²SCAN+rVV10": 0.0, "RPBE": 0.0}, {"member": "CoCl2", "note": "For this halide the functionals may err downhill. rev-vdW-DF2's enthalpy of 1/2 [CoCl2]2(g) → Co(s) + Cl2(g) at 25 °C is 0.99 eV, 40% under ωB97M-V's 1.66 (which uses the metal's measured sublimation), and optB88-vdW's is near it. So their growth, above all by the precursor alone, may be false or begin too cold. With no Hubbard U, rev-vdW-DF2 forms CoO from its elements with a static energy of -1.58 eV, 32% less in size than r²SCAN+rVV10's -2.33, so it may miss an oxide. CoO leaves as fast as its vapour pressure in the model allows at 650 °C in RPBE. That rate is an upper bound, and the pressure can be several powers of ten off, so any etching, onset or end of growth there is unsure. In rev-vdW-DF2 CoCl2's dose is over 10,000 times its vapour pressure at 50 to 225 °C, so it would probably just condense there. The model doesn't let it, so any growth there may be false.", "rev-vdW-DF2": 0.0, "r²SCAN+rVV10": 0.0, "optB88-vdW": 0.0, "RPBE": 0.0}, {"member": "CoCp(CO)2", "note": "With shared crowding, 0 K. The precursor's own deposition leaves 25 K of rev-vdW-DF2's window if its carbon can also become graphite with no barrier. At 300 °C rev-vdW-DF2 favours solid C after CoCp(CO)2, by 1.14 eV an atom; and Co3O4 after O2, by 0.73 eV an atom; and C after CH3OH, by 0.45 eV an atom. The model keeps such atoms on top, for another dose to remove, so a real film may be less pure, or that solid. With no Hubbard U, rev-vdW-DF2 forms CoO from its elements with a static energy of -1.58 eV, 32% less in size than r²SCAN+rVV10's -2.33, so it may miss an oxide. The precursor's carbon has no sink in the model's main runs, so any that stays shuts the face, and limits the growth by assumption. A lack of deposition by the precursor alone, or a window's upper end, is therefore no sign that it's stable. In the other limit, if its carbon can also become graphite with no barrier, which may be too easy, the precursor alone first goes on depositing at 225 °C in rev-vdW-DF2. Only bare C atoms and chains become graphite, so any other fragments can jam the face, and delay that by over 100 K. CoO leaves as fast as its vapour pressure in the model allows at 650 °C in RPBE. That rate is an upper bound, and the pressure can be several powers of ten off, so any etching, onset or end of growth there is unsure. At 175 °C in rev-vdW-DF2; 200 °C in r²SCAN+rVV10 the cycles don't settle, but swing, and their mean is given. Such swings need the model's uniform layer, and may not be real. Near or below the simulated amounts of C*, DFT's layers rebuild the face or react, so their saturation is unsure, and a real face may go on reacting.", "rev-vdW-DF2": 225.0, "r²SCAN+rVV10": 175.0, "optB88-vdW": 200.0, "RPBE": 75.0}, {"member": "CoCp2", "note": "With shared crowding, 0 K. The precursor's own deposition leaves 0 K of rev-vdW-DF2's window if its carbon can also become graphite with no barrier. At 300 °C rev-vdW-DF2 favours solid C after CoCp2, by 0.91 eV an atom; and Co3O4 after O2, by 0.73 eV an atom; and C after CH3OH, by 0.45 eV an atom. The model keeps such atoms on top, for another dose to remove, so a real film may be less pure, or that solid. With no Hubbard U, rev-vdW-DF2 forms CoO from its elements with a static energy of -1.58 eV, 32% less in size than r²SCAN+rVV10's -2.33, so it may miss an oxide. The precursor's carbon has no sink in the model's main runs, so any that stays shuts the face, and limits the growth by assumption. A lack of deposition by the precursor alone, or a window's upper end, is therefore no sign that it's stable. In the other limit, if its carbon can also become graphite with no barrier, which may be too easy, the precursor alone first goes on depositing at 200 °C in rev-vdW-DF2. Only bare C atoms and chains become graphite, so any other fragments can jam the face, and delay that by over 100 K. CoO leaves as fast as its vapour pressure in the model allows at 650 °C in RPBE. That rate is an upper bound, and the pressure can be several powers of ten off, so any etching, onset or end of growth there is unsure. Near or below the simulated amounts of C*, DFT's layers rebuild the face or react, so their saturation is unsure, and a real face may go on reacting.", "rev-vdW-DF2": 225.0, "r²SCAN+rVV10": 175.0, "optB88-vdW": 200.0, "RPBE": 0.0}, {"member": "CoH(PF3)4", "note": "With no Hubbard U, rev-vdW-DF2 forms CoO from its elements with a static energy of -1.58 eV, 32% less in size than r²SCAN+rVV10's -2.33, so it may miss an oxide. CoO leaves as fast as its vapour pressure in the model allows at 650 °C in RPBE. That rate is an upper bound, and the pressure can be several powers of ten off, so any etching, onset or end of growth there is unsure. Growth counts as self-limited at 500 to 650 °C in rev-vdW-DF2; 450 to 650 °C in optB88-vdW, though it's unlimited at a lower temperature. Only thresholds tell the two apart, so it may still rise in step with the dose. ", "rev-vdW-DF2": 0.0, "r²SCAN+rVV10": 0.0, "optB88-vdW": 0.0, "RPBE": 0.0}]}]}